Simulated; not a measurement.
{"formula": "Ba2Sr3As4", "space_group": "P2_1/c", "property": "relaxed structure and formation energy", "method": {"name": "r²SCAN+rVV10", "program": "dft", "known_error": "On compounds with a large volume per atom in our tests, it missed measured formation enthalpies by 0.06 eV per atom and volumes by 1.7% on average. Its competing phases and elements may have used any of our builds. Put on one zero, their energies agreed within 0.13 meV per atom in nine of ten, but about one magnetic run in fifty ended in another state."}, "notes": ["A learned potential took the relaxation's first steps, and DFT finished it. No distortion of lower symmetry was looked for, except any that an order of spins or orbitals brings, so the crystal may be unstable against one.", "The hull is built from a list of measured and predicted phases of these elements, in the same method. Most of those were relaxed by a learned potential and then loosely by DFT, which in a few left the potential's cell as it was.", "A label such as Sr1 counts that element's sites, in the structure's order.", "The formation energy is relative to bcc Ba, fcc Sr (ferromagnetic in r²SCAN+rVV10, unlike the real metal; the moments lower that metal by about 8 meV per Sr atom) and grey As.", "Our list of phases has no other structure of this formula, so none was compared."], "caution": "Some of these results are doubtful; see the notes after them.", "structure": {"cell": {"a": 8.908, "b": 8.353, "c": 8.282, "beta": 114.1}, "sites": [["Ba", "4e", 0.306, 0.1786, 0.4526], ["Sr", "2a", 0, 0, 0], ["Sr", "4e", 0.2853, 0.6515, 0.2877], ["As", "4e", 0.003, 0.1085, 0.6097], ["As", "4e", 0.3956, 0.5352, 0.6784]], "relaxed_in": "r²SCAN+rVV10", "before_relaxation": {"source": "a guess, made by putting other elements into another crystal's structure, and relaxing or resizing it with learned potentials", "space_group": "P2_1/c", "cell": {"a": 8.969, "b": 8.416, "c": 8.347, "beta": 114.1}, "sites": [["Ba", "4e", 0.309, 0.1814, 0.4512], ["Sr", "2a", 0, 0, 0], ["Sr", "4e", 0.282, 0.6532, 0.2873], ["As", "4e", 0.005, 0.1083, 0.6086], ["As", "4e", 0.3962, 0.5359, 0.6789]]}}, "values": {"formation_energy_eV_per_atom": -1.376, "energy_above_hull_meV_per_atom": 0, "cohesive_energy_eV_per_atom": 3.88, "band_gap_eV": 0.93, "gap_is_direct": false, "least_direct_gap_eV": 1.06, "density_g_per_cm3": 4.94, "volume_Å3_per_atom": 31.25, "magnetic_order": "none", "dimensions_of_bonding": 3, "is_polar": false, "nearest_neighbours_Å": {"As–As": 2.55, "Sr–As": 3.06, "Ba–As": 3.23}, "neighbours": {"Ba": "7 As (6 at 3.23 to 3.53 and 1 at 4.04 Å) and 4 Sr at 3.67 to 3.97 Å [distorted BaAs₇ pentagonal bipyramid]", "Sr1": "6 As (2 at 3.23, 2 at 3.37 and 2 at 3.39 Å) [SrAs₆ octahedron, angles 86 to 94°]", "Sr2": "6 As at 3.06 to 3.62 Å", "As1": "1 As at 2.55 Å, 5 Sr at 3.19 to 3.62 Å and 3 Ba (1 at 3.49, 1 at 3.50 and 1 at 3.53 Å)", "As2": "4 Sr at 3.06 to 3.23 Å and 4 Ba (3 at 3.23 to 3.43 and 1 at 4.04 Å)"}, "shortest_distances_of_other_pairs_Å": {"Sr–Sr": 3.85}, "lowest_mixture_of_other_formulas": [{"formula": "Sr5As4", "space_group": "Cmce", "share_of_atoms": 0.6, "formation_energy_eV_per_atom": -1.361, "structure_is_by_analogy": true}, {"formula": "Ba5As4", "space_group": "Cmce", "share_of_atoms": 0.4, "formation_energy_eV_per_atom": -1.375, "structure_is_by_analogy": true}], "energy_above_that_mixture_meV_per_atom": -9}, "notes_on_the_results": {"notes": ["Through its 7 As, Ba shares faces with 2 Ba and 6 Sr, edges with 3 Ba and 2 Sr, and corners with 6 Ba and 9 Sr. Through its 6 As, Sr1 shares faces with 4 Ba and 4 Sr, and corners with 8 Ba and 10 Sr (Sr–As–Sr 121 to 140°). Through its 6 As, Sr2 shares faces with 4 Ba and 2 Sr, edges with 2 Ba and 4 Sr, and corners with 5 Ba and 7 Sr (Sr–As–Sr 133 to 142°).", "The relaxed crystal is itself among the listed phases, one built by analogy with a form of Ba₂Sr₃Bi₄.", "No moments survive from a start with parallel spins.", "The band gap is indirect, from a point near k = (0, 0, 0.38) to a point near k = (0, 0.44, 0). The least direct gap lies at a point near k = (0, 0, 0.43). Here k is in the reciprocal axes of the conventional cell.", "At its size, the gap in r²SCAN+rVV10 is typically 20 to 40% too narrow, by our tests, and can be under half the real one."]}, "run_times": {"relaxation_and_ground_state": ["The learned potential PET-MAD, first guess at the structure, which DFT may not use (18 atoms): 13 s on 4 vCPUs (AMD EPYC).", "r²SCAN+rVV10 single point, 2 runs (18 atoms): 8 s (72 k-points) and 14 s (16 k-points, spin-polarised) on 16 vCPUs (AMD EPYC).", "r²SCAN+rVV10 relaxation (18 atoms, 36 k-points, 6 steps): 18 s on 16 vCPUs (AMD EPYC).", "r²SCAN+rVV10 single point with band energies, 3 runs (18 atoms, 40 k-points): from 13 s (bands at 27 k-points) to 40 s (bands at 115 k-points) on 16 vCPUs (AMD EPYC), summing to 73 s.", "Together these used 31 vCPU-minutes."]}}